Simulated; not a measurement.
{"material": "P6₃/mmc Nb₄AlC₃(0001) on R3m MoS₂(0001)", "family": "metals on semiconductors and insulators", "design": {"substrate": "MoS2 R3m", "film": "Nb4AlC3", "fit": 1}, "method": "One abrupt interface between two stoichiometric slabs in vacuum, at 0 K, with the film strained to the substrate. Indices are on the axes of each space group's standard setting. Each crystal was relaxed beforehand in r²SCAN+rVV10 in VASP. The learned potential PET-MAD ranked its faces and endings, and with D3 chose the arrangement, and but for magnetic metals and some other magnets set the film's thinning and inner displacements and each slab's far face, which DFT holds as they are. r²SCAN+rVV10 in our DFT code (PAW, 480 eV, dipole correction) relaxed up to 6 Å on each side of the interface, and the same atoms of each slab alone, for up to three pairs of endings. The values are those of the pair with the highest work of separation less the cost of its two cuts, which is the potential's less what the bare slabs gain in DFT. Band edges are those of the unstrained bulk crystals in HSE06, plus any spin–orbit shift from r²SCAN in VASP, lined up by the atoms' potentials in each slab's middle, and followed to the interface along any field there.", "check_against_measurements": {"summary": "The barriers were compared with published measurements on 249 pairs, whatever face was measured and with a pair's two barriers related by its measured gap, and were 0.45 eV off for electrons and 0.53 for holes (root mean square), with the largest misses on wide gaps. Their differences between two substrates under one metal beat predicting none, though for electrons only narrowly without the gaps of over 5 eV, but those between two metals on one substrate didn't: they were 0.44 eV off against 0.38, though 70% of those measured at 0.2 eV or more had the right sign. The works were compared with those of 62 pairs, mostly from liquid drops on ceramics or glass and then raised by 28% (the median by which the solid metals' calculated surface energies exceed their liquids' measured surface tensions), and were 0.76 J/m² too high on average, most of all on nitrides, SiC and diamond, and their differences were worse than predicting none (1.04 against 0.54 J/m²). The dipole is unchecked. Where two metals' barriers were calculated to differ by 0.65 eV or more, the measured difference was typically a third of that, so a ranking of metals is the calculation's, and may not hold in real contacts. The 25 electron barriers that were calculated at 0.6 eV or less, with 1.5 eV or more for holes, were 0.5 eV too low on average. About a fifth of the library was added after this comparison: most of its magnets, ordered alloys and semimetals, every crystal of over 24 atoms, and those with Pr, Nd or a noble gas. Eleven electron barriers with those metals, seven of them Cr's, were then 0.77 eV off, or 0.43 without Cr on BN, which was 2.2 eV too low. Three more were stopped unfinished.", "properties": {"electron barrier": {"bar": "missed, with an error in a change of substrate of 0.63 eV, against a bar of 0.40 and 1.31 for predicting no change", "least_change_taken_as_resolved": "0.65 eV"}, "hole barrier": {"bar": "missed, with an error in a change of substrate of 0.80 eV, against a bar of 0.40 and 1.71 for predicting no change", "least_change_taken_as_resolved": "0.8 eV"}}, "failed": {"a barrier's change between two metals on one substrate": "an error of 0.44 eV, against a bar of 0.40 and 0.38 for predicting no change", "work of separation": "an error in a change of 1.04 J/m², against a bar of 0.45 and 0.54 for predicting no change"}}, "known_limit": "Against measurements of liquid metals on crystals with a gap, this method's works of separation did worse than predicting no change. They are those of ideal, clean faces, and can be many times the measured ones, above all on diamond, SiC and nitrides. Our DFT code often warns that a k-mesh, which is shifted off Γ, lacks the crystal's symmetry. For 107 bulk crystals with that warning, the HSE06 gaps were within 0.1 eV of VASP's. Its effect on the slabs is untested.", "warnings": ["Nothing tests how far the two crystals would react in time, or whether this interface could be grown. Other faces, endings or oxygen contents can give very different values."], "substrate": {"formula": "MoS2", "space_group": "R3m", "lattice_lengths_A": [3.178, 3.178, 18.608], "face": "(0001)", "cells_in_the_ending": 1, "outer_planes_before_relaxing": "S, Mo at 1.6 Å", "on_the_relaxed_bare_face": "each element's outermost atom lies at a depth of 0.0 Å for S and 1.6 Å for Mo", "hse06_gap_eV": 1.41, "r2scan_rvv10_gap_without_spin_orbit_coupling_eV": 1.02, "spin_orbit_coupling_included": true, "bare_ionisation_energy_eV": 5.74, "bare_electron_affinity_eV": 4.33}, "film": {"formula": "Nb4AlC3", "space_group": "P6_3/mmc", "lattice_lengths_A": [3.135, 3.135, 24.262], "face": "(0001)", "cells_in_the_ending": 1, "outer_planes_before_relaxing": "Nb, C at 1.2 Å, Nb at 2.5 Å", "on_the_relaxed_bare_face": "each element's outermost atom lies at a depth of 0.0 Å for Nb, 1.1 Å for C and 9.7 Å for Al", "note": "The lattice lengths are the unstrained crystal's, and the bare levels the strained film's.", "bare_work_function_eV": 4.6}, "fit": "1 cell of Nb₄AlC₃(0001) on 1 of MoS₂(0001), with [2-1-10] along [1-210], in 8.7 Å² and 20 atoms; the film is strained by +1.4% and +1.4% in the plane and −1.0% along its normal", "values": {"electron_barrier_eV": 0.55, "hole_barrier_eV": 0.86, "work_of_separation_J_per_m2": 1.99, "shortest_distance_across_A": 2.55, "interface_dipole_eV": -0.27}, "standard_errors": {}, "definitions": {"electron_barrier_eV": "The substrate's conduction edge less the Fermi level.", "hole_barrier_eV": "The Fermi level less the substrate's valence edge.", "work_of_separation_J_per_m2": "The energy to part the interface into two relaxed slabs, with the film still strained.", "shortest_distance_across_A": "The shortest distance between an atom of the substrate and one of the film.", "interface_dipole_eV": "How far joining raises the film's levels against the substrate's, from where a common vacuum level puts them."}, "search": ["the learned potential PET-MAD, with D3's dispersion, relaxed 32 placings of 2 pairs of endings, and has a work of separation of 2.46 J/m² for this one", "MoS₂ ends, before relaxing and in one cell of its face, in S, Mo at 1.6 Å", "Nb₄AlC₃ ends, before relaxing and in one cell of its face, in Nb, C at 1.2 Å, Nb at 2.5 Å"], "other_endings": ["in the same DFT with Nb₄AlC₃ ending in Al, Nb at 2.3 Å, which ranks 0.66 J/m² behind: electron barrier 0.51 eV, hole barrier 0.90 eV, dipole −0.61 eV and work of separation 1.37 J/m², with a bare work function of 4.23 eV for Nb₄AlC₃ and Al–S nearest across (its joined cell's furthest atom, of Al, moved 0.13 Å)"], "bonding": "shortest distance across 2.55 Å (Nb–S, the film's atom first); contacts within 1.17 times their covalent radii and 0.7 Å of both atoms' shortest: Nb–S 34.3 per nm² at 2.55 Å", "structure": {"cell_A": [[3.178, 0.0, 0.0], [-1.589, 2.752, 0.0], [0.0, 0.0, 48.0]], "symbols": "S Mo S S Mo S S Mo S S Mo S Al Nb C Nb C Nb C Nb", "substrate_atoms": 12, "positions_from_the_learned_potential_A": [[1.59, 0.93, 7.39], [-0.0, 0.01, 8.94], [1.59, 0.93, 10.49], [-0.0, 0.0, 13.53], [-0.0, 1.83, 15.08], [0.0, 0.0, 16.64], [-0.0, 1.83, 19.73], [1.59, 0.92, 21.29], [0.0, 1.83, 22.84], [1.59, 0.91, 25.81], [1.59, 2.74, 27.32], [1.6, 0.91, 29.06], [1.61, 0.91, 40.61], [-1.58, 2.75, 38.42], [0.01, 1.83, 37.27], [1.6, 0.91, 35.98], [-1.58, 2.74, 34.66], [0.01, 1.83, 33.35], [1.6, 0.91, 32.04], [-1.58, 2.75, 30.84]], "relaxed_positions_A": [[1.59, 0.93, 7.39], [-0.0, 0.01, 8.94], [1.59, 0.93, 10.49], [0.0, 0.0, 13.53], [0.0, 1.83, 15.08], [0.0, 0.0, 16.64], [0.0, 1.83, 19.73], [1.59, 0.92, 21.29], [0.0, 1.83, 22.84], [1.59, 0.91, 25.89], [1.6, 2.75, 27.42], [1.6, 0.91, 29.1], [1.6, 0.91, 40.65], [-1.58, 2.75, 38.46], [0.01, 1.83, 37.31], [1.59, 0.91, 36.02], [-1.58, 2.75, 34.7], [0.01, 1.83, 33.39], [1.6, 0.91, 32.1], [-1.58, 2.75, 30.87]], "largest_force_eV_per_A": 0.015}, "run_times": ["structure search with the learned potential PET-MAD and D3 (20 atoms): 82 s on 16 vCPUs (AMD EPYC).", "r²SCAN+rVV10 potentials and edges of a bulk crystal in our DFT code (3 atoms): 9 s on 16 vCPUs (AMD EPYC).", "HSE06 band edges of a bulk crystal in our DFT code (3 atoms): 17 s on 16 vCPUs (AMD EPYC).", "r²SCAN+rVV10 relaxation of a slab in our DFT code, 5 runs (8 to 20 atoms): 21 to 86 s each on 16 vCPUs (Intel Xeon).", "r²SCAN+rVV10 single point of a slab in our DFT code, 5 runs (8 to 20 atoms): 12 to 34 s each on 16 vCPUs (Intel Xeon)."]}